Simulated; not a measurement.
{"formula": "BiTeAt", "space_group": "P3m1", "property": "band gap", "method": {"name": "HSE06, without phonons or spin–orbit coupling, but for the values that name the coupling", "program": "dft", "known_error": "In our tests on 56 compounds of Tl, Pb or Bi, HSE06 without spin–orbit coupling missed the measured gap by 0.5 eV on average, and was usually too wide."}, "notes": ["HSE06's band edges were sought on its k-mesh, at points where the ground state's bands lie at or near their edges, and where its own levels pointed to a narrower gap. So a place that symmetry doesn't fix is usually taken from those bands, and is only rough.", "The change that spin–orbit coupling makes to the gap is from HSE06 made self-consistent with it.", "The gap with the coupling is the one to compare with measurement.", "In our tests on 16 gaps under 4 eV, HSE06 with the coupling was 0.2 eV narrower than measured on average, and it can be 1 eV narrower in an ionic crystal.", "Coordinates of k are in the reciprocal axes of the conventional cell.", "The remaining notes are on the crystal's structure and ground state.", "Nearly all the compounds of At from which the hull is built are copies of like elements' compounds, so a missing competing phase is likelier than usual.", "Spin–orbit coupling, left out unless a result names it, is strong in At. In our r²SCAN tests it raised four astatides' formation energies by 0.2 eV per At atom, lowered KAtF₄'s by as much, and narrowed the astatides' gaps by up to 0.9 eV.", "The ground state's two gaps alone don't show whether spin–orbit coupling has inverted the bands."], "caution": "Some of these results are doubtful; see the notes after them.", "values": {"band_gap_eV": 1.46, "gap_type": "indirect", "valence_top_at": "near k = (0.06, 0, 0.47)", "conduction_bottom_at": "A", "least_direct_gap_eV": 1.5, "least_direct_gap_at": "A", "band_gap_with_spin_orbit_eV": 0.08, "gap_type_with_spin_orbit": "direct, or nearly so", "least_direct_gap_with_spin_orbit_eV": 0.08}, "structure": {"cell": {"a": 4.392, "c": 7.076}, "sites": [["Bi", "1a", 0, 0, 0], ["Te", "1b", "1/3", "2/3", 0.2387], ["At", "1c", "2/3", "1/3", 0.6922]], "relaxed_in": "r²SCAN+rVV10", "starting_structure": "a guess, made by putting other elements into another crystal's structure, with its cell estimated from like compounds, by learned potentials and a fit to DFT's volumes"}, "ground_state": {"method": "r²SCAN+rVV10", "program": "dft", "energy_above_hull_meV_per_atom": 0, "band_gap_eV": 1.28, "band_gap_with_spin_orbit_eV": 0.08, "magnetic_order": "none"}, "notes_on_the_results": {"notes": ["At their nearest, the two edges' k-points lie 0.10 Å⁻¹ apart.", "In so narrow a gap the coupling may have inverted the bands, which this calculation doesn't check."]}, "run_times": {"this_property": ["HSE06 single point with band energies (3 atoms, 144 k-points, bands at 1 k-point): 22 s on 16 vCPUs (Intel Xeon).", "HSE06+SOC single point with band energies, 4 runs (3 atoms, 144 k-points): from 3.9 min (bands at 3 k-points) to 21 min (bands at 21 k-points) on 16 vCPUs, summing to 48 min.", "Together these used 13 vCPU-hours."]}}